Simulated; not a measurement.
{"formula": "Ba3As2S8", "space_group": "P2_1/c", "property": "band gap", "method": {"name": "HSE06, without phonons or spin–orbit coupling, but for the values that name the coupling", "program": "dft", "known_error": "In our tests on 150 semiconductors to which it gave 1 to 4 eV, HSE06 missed the measured gap by 0.3 eV on average, and was up to about 1 eV too narrow in ionic ones."}, "caution": "The crystal's structure or ground state is in some doubt; see the notes after the results.", "structure": {"cell": {"a": 17.508, "b": 6.679, "c": 11.896, "beta": 90.21}, "sites": [["Ba", "4e", 0.0731, 0.0171, 0.3288], ["Ba", "4e", 0.2467, 0.5621, 0.4727], ["Ba", "4e", 0.4259, 0.5126, 0.1519], ["As", "4e", 0.1412, 0.5138, 0.1673], ["As", "4e", 0.3581, 0.046, 0.3315], ["S", "4e", 0.0821, 0.5113, 0.3279], ["S", "4e", 0.0815, 0.733, 0.0651], ["S", "4e", 0.1206, 0.2242, 0.0932], ["S", "4e", 0.2457, 0.0811, 0.4039], ["S", "4e", 0.2539, 0.6317, 0.1998], ["S", "4e", 0.3764, 0.0495, 0.1518], ["S", "4e", 0.4091, 0.7287, 0.8961], ["S", "4e", 0.4268, 0.2119, 0.8988]], "relaxed_in": "r²SCAN+rVV10", "starting_structure": "a guess, made by putting other elements into another crystal's structure, and relaxing or resizing it with learned potentials"}, "values": {"band_gap_eV": 2.58, "gap_type": "direct", "valence_top_at": "Γ", "conduction_bottom_at": "Γ", "least_direct_gap_eV": 2.58, "band_gap_with_spin_orbit_eV": 2.58}, "ground_state": {"method": "r²SCAN+rVV10", "program": "dft", "energy_above_hull_meV_per_atom": 0, "band_gap_eV": 1.86, "magnetic_order": "none"}, "notes_on_the_results": {"notes": ["Spin–orbit coupling doesn't change the gap in r²SCAN on this structure, and so is taken not to change HSE06's.", "The remaining notes are on the crystal's structure and ground state.", "Learned potentials relaxed some other structures of this formula and put them higher, and DFT didn't calculate them, so one may still be lower."]}, "run_times": {"this_property": ["HSE06 single point with band energies (52 atoms, 4 k-points, bands at 6 k-points): 79 s on 32 vCPUs (Intel Xeon).", "r²SCAN single point, 2 runs (52 atoms): 13 s (36 k-points) and 15 s (8 k-points) on 16 vCPUs.", "r²SCAN single point with band energies, 2 runs (52 atoms, 8 k-points): 19 s (bands at 6 k-points) and 27 s (bands at 32 k-points) on 16 vCPUs.", "r²SCAN+SOC single point with band energies (52 atoms, 8 k-points, with a search for the band edges over many further k-points): 2.2 min on 16 vCPUs (Intel Xeon).", "Together these used 97 vCPU-minutes.", "Of these, the runs added for a study of the band edges with spin–orbit coupling (methods run: r²SCAN, r²SCAN+SOC) used 55 vCPU-minutes.", "A calculation may also rest on runs that weren't added for it."]}}